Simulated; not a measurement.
{"formula": "CaRhP2O7", "space_group": "Imma", "property": "orbital make-up of the electronic states", "method": {"name": "r²SCAN, with Löwdin's projections of the states", "program": "our DFT code", "known_error": "In our tests on 61 crystals, our DFT code and VASP agreed within 0.05 eV on a centre and 1 point on a share nine times in ten, but another choice of orbitals often changes a share by 10 to 60% of itself, and typically moves a centre by 0.1 eV, or by 0.3 for an early metal's d and 0.7 for a metal's p."}, "notes": ["Our DFT code projects the states on free atoms' orbitals, made orthogonal by Löwdin's method, and our own script averages over energy, so counts and shares are approximate.", "A shell's centre is the mean energy of the middle 80% of its filled states, over all its element's atoms, and its marks are the means around their 10% and 90% points. Its count includes its share of the bonds, so a formally empty shell has one too.", "Energies are from the Fermi level, and states are counted down to −12 eV. A shell may have gaps between its marks, so its centre is a mean and needn't be a level. Weight in a distant band can pull a mark far out, and the centre too.", "Densities of states are of both spins, and are converged to about 5%, except beside narrow peaks and in dips. Those at the Fermi level are averaged over about 0.1 eV, so beside a steep edge they take in its tail.", "The rest of the states lies in shells that aren't named, such as most elements' outer s, or in no orbital, as between the atoms. Most metals' empty p shells aren't projected on, so their neighbours' counts and shares take in part of that weight.", "The empty d shell of Ca is projected on for the shares, and not for the counts.", "The d shell of Ca is wide enough to take in part of the neighbours' states, so its weight at the Fermi level can be too high.", "The remaining notes are on the crystal's structure and ground state.", "Without a U, r²SCAN can turn an insulating oxide or halide with moments into a metal.", "r²SCAN can give a metal moments that are too large, or that the real one lacks, and can choose the wrong order."], "caution": "Some of these results are doubtful; see the notes after them.", "values": {"filled_shells": {"Rh 4d": {"electrons_per_atom": 7.6, "centre_eV": -1.9, "lower_mark_eV": -6.1, "upper_mark_eV": -0.3}, "P 3p": {"electrons_per_atom": 1.1, "centre_eV": -7.02, "lower_mark_eV": -10.2, "upper_mark_eV": -3.8}, "O 2p": {"electrons_per_atom": 5.0, "centre_eV": -4.69, "lower_mark_eV": -8.2, "upper_mark_eV": -2.4}}, "states_at_the_fermi_level_per_eV_per_atom": 0.14, "mean_states_per_eV_per_atom_in_ranges_from_the_fermi_level": {"−1.5 to 0 eV": 0.3, "−0.3 to 0 eV": 0.3, "0 to 0.3 eV": 0.12, "0 to 1.5 eV": 0.047}, "shares_at_the_fermi_level_percent": {"Rh 4d": 77, "O 2p": 19, "the rest": 3}, "states_at_the_fermi_level_per_eV_per_atom_of_its_element": {"Ca 3d": 0.005, "Rh 4d": 1.22, "P 3p": 0.003, "O 2p": 0.043}}, "structure": {"cell": {"a": 5.565, "b": 13.161, "c": 7.321}, "sites": [["Ca", "4a", 0, 0, 0], ["Rh", "4c", 0.25, 0.25, 0.25], ["P", "8h", 0, 0.1413, 0.5629], ["O", "4e", 0, 0.25, 0.664], ["O", "8h", 0, 0.0588, 0.7006], ["O", "16j", 0.2288, 0.1396, 0.4434]], "relaxed_in": "r²SCAN", "starting_structure": "a guess, made by putting other elements into another crystal's structure, and relaxing or resizing it with learned potentials"}, "ground_state": {"method": "r²SCAN", "program": "our DFT code", "energy_above_hull_meV_per_atom": 5, "magnetic_order": "ferromagnetic", "kind_of_order_is_decided_in_this_method": false}, "notes_on_the_results": {"notes": ["What a shell has below the lowest energy that is counted, as in the 2s bands of N, O and F, is left out, so its count can be short. That limit may run through a band here, so the marks and centres of P 3p may depend on it.", "Within 1.5 eV of the Fermi level the density of states, per eV and atom and averaged over about 0.1 eV, is highest (0.48) at −0.45 eV. It stays above half of that from −0.88 to −0.08 eV. Within 1.5 eV of the Fermi level it is lowest (0.026) at +0.50 eV.", "The remaining notes are on the crystal's structure and ground state.", "The crystal's relaxation began in space group Pnma with 44 atoms in the primitive cell, and ended within 0.03 Å of the higher symmetry of space group Imma.", "The magnetic order is undecided, since the lowest states are too close to rank with confidence.", "The ground state's Fermi level lies about 1.9 eV below a gap of about 0.4 eV, with 2 holes between them for every 22 atoms."]}, "run_times": {"this_property": ["Our DFT code, r²SCAN single point with density of states, 2 runs (44 atoms, 105 k-points, 540-point k-mesh for the density of states, spin-polarised): 4.0 to 4.2 min each on 16 vCPUs (AMD EPYC).", "Of these, the runs added for the analysis of the shells (methods run: r²SCAN) used 64 vCPU-minutes.", "Of these, the runs added for the analysis of the Fermi level (methods run: r²SCAN) used 68 vCPU-minutes.", "A calculation may also rest on runs that weren't added for it."]}}